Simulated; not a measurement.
{"property": "how strain changes a point defect's energies", "host": "bixbyite Y2O3", "formula": "Y2O3", "defect": "N on a site of O paired with a vacancy of O", "symbol": "N_O–v_O", "method": "Plane-wave PAW DFT, in a supercell of 160 sites with one k-point away from Γ, Gaussian smearing of 0.01 eV and no symmetry, at 0 K and without vibrations, dispersion or spin–orbit coupling. Each charge starts from its own lowest site, structure and spin, which a search of many sites, rebonded shapes and random moves had found in r²SCAN and HSE06, without strain and with an older build. HSE06 relaxed the atoms to 0.005 eV/Å without strain, and to 0.01 at each strain of the series. DD-r²SCAN and r²SCAN each moved the atoms again, without strain. Each method has its own lattice and elastic constants, and its cutoff's middle is 510 eV in HSE06, 570 eV in DD-r²SCAN and 570 eV in r²SCAN. DD-r²SCAN is a dielectric-dependent global hybrid on r²SCAN, whose 26.7% of exact exchange is the inverse of r²SCAN's optical permittivity. Each relaxed cell was searched for lower electronic states, with an open shell's net spin held. A strained one starts from the unstrained structure and magnetic order, so another form may come lower under strain. Dipoles come from the stress less the perfect supercell's, averaged over the defect's own symmetry. Charged formation energies have Kumagai and Oba's correction, with r²SCAN's static permittivity and its slope in the strain. Their dipoles take the band edge's own slope, in place of the program's estimated offset.", "known_error": "Against measurements, and as a share of their mean size, HSE06 missed the volumes of 12 dopants in Si, Ge, GaAs and diamond by 20% on average, the pressure shifts of 16 levels in Si, Ge, GaAs and InP by 19%, and the traceless dipoles of 6 defects in Si and diamond by 26%, with every clear sign right. Most of those levels' shifts are largely the band's own. No other host was checked, and so no oxide or nitride.", "definitions": "Strain and stress are positive in tension. The conventional cell's a lies along x and its b in the plane of x and y, and tensors are listed as xx, yy, zz, yz, xz and xy. The elastic dipole is minus the formation energy's slope in the strain, with the atoms' chemical potentials fixed. The relaxation volume is that energy's slope in the pressure, where 1 Å³ is 6.24 meV/GPa. It's the crystal's change of volume at a fixed number of sites. An atom's listed neighbours are only its nearest, and may leave out bonds that are over about a tenth longer. So these volumes and the series leave out the new site that a vacancy's atom may take elsewhere, which its formation volume and enthalpy would include. A charged defect's values depend on where its electrons go, and have the Fermi level tied to the valence band's top unless they name the conduction band. Where a strain splits either edge, dipoles and slopes take its mean, while the series takes the highest valence state and the lowest conduction one. Under biaxial strain the crystal is a film on the named plane with a free face, and under uniaxial stress a bar along the named direction with free sides, both by linear elasticity. Slopes are for the printed orientation under each equivalent plane or direction. The series takes at each sign the one that lowers the energy most, as if the defect could turn. Each charge is oriented and turned by itself, so the difference of two charges' printed slopes needn't be a level's. The values hold only for the printed form and its copies under the host's symmetry. Any form on an unlike site or along an unlike bond wasn't strained, though it can lie close in energy and have slopes of the other sign.", "notes": ["By the search it can also take the charge -2, +2, +4, +5 and +6, at which it wasn't strained.", "All the methods share a supercell and k-point that needn't have the host's symmetry. Where an unpaired electron has nearly equal orbitals to choose from, that can pick one or turn the dipole."], "host_crystal": {"space_group": "Ia-3", "a_b_c_Å": {"HSE06": [10.587, 10.587, 10.587], "DD-r²SCAN": [10.566, 10.566, 10.566], "r²SCAN": [10.609, 10.609, 10.609]}, "volume_per_atom_Å3": {"HSE06": 14.83, "DD-r²SCAN": 14.75, "r²SCAN": 14.93}, "bulk_modulus_GPa": {"HSE06": 149, "DD-r²SCAN": 156, "r²SCAN": 149}, "elastic_constants_in_HSE06_GPa": {"C11": 226, "C12": 110, "C44": 76}, "band_gap_eV": {"HSE06": 5.69, "DD-r²SCAN": 6.87, "r²SCAN": 4.67}, "gap_under_pressure_meV_per_GPa": {"HSE06": 28.9, "DD-r²SCAN": 29.2, "r²SCAN": 27.2}, "dipole_to_add_per_unit_charge_for_the_conduction_band_in_HSE06_eV": [4.3, 4.3, 4.3, 0.0, 0.0, 0.0]}, "states": [{"charge": 1, "net_spin_μB": 0, "structure_in_HSE06": {"point_group_within_0.1_Å": "1", "in_words": "One N has 3 Y at 2.16 to 2.28 Å and 1 Y at 2.46 Å, and lies 0.23 Å from a site of O, which in the perfect crystal has 4 neighbours at a mean 2.28 Å. A site of O, which in the perfect crystal has 4 neighbours at a mean 2.28 Å, is empty, with 4 Y at 2.47 to 2.53 Å from its middle.", "nearest_atoms_Å": ["N -0.97 -0.01 1.07", "Y -0.17 1.80 0.19", "Y -0.05 -1.34 2.67", "Y -2.67 -1.35 0.39", "Y -2.34 1.24 2.69", "Y -0.18 -1.49 -2.69", "Y 2.75 -1.52 -0.16", "Y 2.35 1.36 -2.70"]}, "Bader_charges_and_volumes_in_HSE06": "N -1.95 e and 22.5 Å³; the perfect host's O -1.49 e and 16.2 Å³; the perfect host's Y +2.23 e and 12.8 Å³", "elastic_dipole_eV": {"HSE06": [3.2, 5.8, 3.1, -1.7, 2.6, 1.2], "DD-r²SCAN": [3.0, 6.1, 3.0, -2.0, 2.8, 1.6], "r²SCAN": [3.0, 5.8, 2.9, -1.9, 2.7, 1.5]}, "relaxation_volume_Å3": {"HSE06": 4.3, "DD-r²SCAN": 4.1, "r²SCAN": 4.2}, "relaxation_volume_with_the_Fermi_level_at_the_conduction_band_Å3": {"HSE06": 9.0, "DD-r²SCAN": 8.8, "r²SCAN": 8.6}, "slopes_of_the_formation_energy": {"meV_per_%_of_biaxial_strain": {"(0 0 1)": {"HSE06": -60, "DD-r²SCAN": -62, "r²SCAN": -59}, "(0 1 0)": {"HSE06": -6, "DD-r²SCAN": 1, "r²SCAN": -1}, "(1 0 0)": {"HSE06": -58, "DD-r²SCAN": -60, "r²SCAN": -57}}, "meV_per_%_of_strain_under_uniaxial_stress": {"[1 1 0]": {"HSE06": -39, "DD-r²SCAN": -44, "r²SCAN": -41}, "[1 -1 0]": {"HSE06": -9, "DD-r²SCAN": -6, "r²SCAN": -6}, "[1 0 -1]": {"HSE06": 29, "DD-r²SCAN": 34, "r²SCAN": 32}, "[1 0 1]": {"HSE06": -34, "DD-r²SCAN": -33, "r²SCAN": -33}, "[0 1 -1]": {"HSE06": -44, "DD-r²SCAN": -48, "r²SCAN": -46}, "[0 1 1]": {"HSE06": -3, "DD-r²SCAN": -1, "r²SCAN": 0}}}}, {"charge": 0, "net_spin_μB": 1, "structure_in_HSE06": {"point_group_within_0.04_Å": "1", "in_words": "One N has 4 Y at 2.19 to 2.27 Å, and lies on a site of O, which in the perfect crystal has 4 neighbours at a mean 2.28 Å. A site of O, which in the perfect crystal has 4 neighbours at a mean 2.28 Å, is empty, with 4 Y at 2.34 to 2.44 Å from its middle. The largest moments, in μB, are 0.23 on Y, 0.20 on Y, 0.17 on Y and 0.14 on Y.", "nearest_atoms_Å": ["N -0.21 -1.40 0.05", "Y -1.34 0.04 1.26", "Y 1.05 -0.35 -1.48", "Y 1.34 -2.82 0.88", "Y -1.27 -2.82 -1.37", "Y 1.41 2.49 1.64", "Y -1.38 2.47 -1.50"]}, "elastic_dipole_eV": {"HSE06": [3.9, 3.1, 3.3, 0.5, -1.1, -1.7], "DD-r²SCAN": [4.1, 3.2, 3.5, 0.4, -1.3, -1.8], "r²SCAN": [3.9, 3.0, 3.3, 0.4, -1.3, -1.7]}, "relaxation_volume_Å3": {"HSE06": 3.7, "DD-r²SCAN": 3.7, "r²SCAN": 3.7}, "slopes_of_the_formation_energy": {"meV_per_%_of_biaxial_strain": {"(0 0 1)": {"HSE06": -37, "DD-r²SCAN": -38, "r²SCAN": -36}, "(0 1 0)": {"HSE06": -42, "DD-r²SCAN": -45, "r²SCAN": -42}, "(1 0 0)": {"HSE06": -26, "DD-r²SCAN": -26, "r²SCAN": -24}}, "meV_per_%_of_strain_under_uniaxial_stress": {"[1 1 0]": {"HSE06": 5, "DD-r²SCAN": 6, "r²SCAN": 6}, "[1 -1 0]": {"HSE06": -35, "DD-r²SCAN": -37, "r²SCAN": -35}, "[1 0 -1]": {"HSE06": -30, "DD-r²SCAN": -34, "r²SCAN": -32}, "[1 0 1], [0 1 -1]": {"HSE06": -4, "DD-r²SCAN": -4, "r²SCAN": -3}, "[0 1 1]": {"HSE06": -16, "DD-r²SCAN": -16, "r²SCAN": -14}}}}, {"charge": -1, "net_spin_μB": 0, "structure_in_HSE06": {"point_group_within_0.1_Å": "1", "in_words": "One N has 4 Y at 2.21 to 2.30 Å, and lies on a site of O, which in the perfect crystal has 4 neighbours at a mean 2.28 Å. A site of O, which in the perfect crystal has 4 neighbours at a mean 2.28 Å, is empty, with 4 Y at 2.28 to 2.37 Å from its middle.", "nearest_atoms_Å": ["N -0.17 1.41 0.23", "Y 1.43 0.12 1.07", "Y -1.23 0.15 -1.26", "Y -1.19 3.04 1.35", "Y 1.80 -2.59 -1.29", "Y 1.07 2.68 -1.23", "Y -1.25 -2.26 1.42"]}, "elastic_dipole_eV": {"HSE06": [5.4, 4.1, 5.2, 0.5, -0.8, -1.2], "DD-r²SCAN": [5.7, 4.4, 5.4, 0.6, -0.9, -1.3], "r²SCAN": [5.3, 4.2, 5.2, 0.6, -0.8, -1.2]}, "relaxation_volume_Å3": {"HSE06": 5.3, "DD-r²SCAN": 5.3, "r²SCAN": 5.3}, "relaxation_volume_with_the_Fermi_level_at_the_conduction_band_Å3": {"HSE06": 0.6, "DD-r²SCAN": 0.7, "r²SCAN": 0.9}, "slopes_of_the_formation_energy": {"meV_per_%_of_biaxial_strain": {"(0 0 1)": {"HSE06": -45, "DD-r²SCAN": -47, "r²SCAN": -42}, "(0 1 0)": {"HSE06": -65, "DD-r²SCAN": -67, "r²SCAN": -63}, "(1 0 0)": {"HSE06": -40, "DD-r²SCAN": -42, "r²SCAN": -40}}, "meV_per_%_of_strain_under_uniaxial_stress": {"[1 1 0]": {"HSE06": -3, "DD-r²SCAN": -3, "r²SCAN": -2}, "[1 -1 0]": {"HSE06": -32, "DD-r²SCAN": -35, "r²SCAN": -32}, "[1 0 -1]": {"HSE06": -36, "DD-r²SCAN": -37, "r²SCAN": -34}, "[1 0 1]": {"HSE06": -16, "DD-r²SCAN": -17, "r²SCAN": -16}, "[0 1 -1]": {"HSE06": -10, "DD-r²SCAN": -10, "r²SCAN": -9}, "[0 1 1]": {"HSE06": -22, "DD-r²SCAN": -24, "r²SCAN": -23}}}}], "levels": [{"transition": "(+1/0)", "notes": ["These charges' lowest forms are different centres, on unlike sites, along unlike axes or with their parts exchanged. So this level and its shifts hold only if the defect can move from one to the other."], "above_the_valence_band_eV": {"HSE06": 3.52, "DD-r²SCAN": 4.15, "r²SCAN": 2.76}, "growth_of_its_distance_from_the_valence_band_meV_per_GPa": {"HSE06": -4, "DD-r²SCAN": -3, "r²SCAN": -3}, "growth_of_its_distance_from_the_conduction_band_meV_per_GPa": {"HSE06": 33, "DD-r²SCAN": 32, "r²SCAN": 31}}, {"transition": "(0/-1)", "notes": ["These charges' lowest forms are different centres, on unlike sites, along unlike axes or with their parts exchanged. So this level and its shifts hold only if the defect can move from one to the other."], "above_the_valence_band_eV": {"HSE06": 4.55, "DD-r²SCAN": 5.34, "r²SCAN": 3.83}, "growth_of_its_distance_from_the_valence_band_meV_per_GPa": {"HSE06": 10, "DD-r²SCAN": 10, "r²SCAN": 10}, "growth_of_its_distance_from_the_conduction_band_meV_per_GPa": {"HSE06": 19, "DD-r²SCAN": 19, "r²SCAN": 17}}], "agreement_of_the_methods": "Each of the defect's volumes and slopes has 3 methods. Of the 29 that aren't close to zero, they agree on every sign, and their range is a median 7% of the largest size. They agree on the order of the charges' volumes.", "series_in_HSE06": {"hydrostatic_pressure": {"volume_change_%": [-1.5, 0.0, 1.5], "pressure_GPa": [2.31, 0.0, -2.16], "band_gap_eV": [5.75, 5.685, 5.621], "charge_+1": {"change_in_formation_energy_meV": [56, 0, -64], "the_same_at_the_conduction_band_meV": [121, 0, -128], "mean_distance_from_N_to_its_3_nearest_Y_Å": [2.228, 2.237, 2.246], "mean_distance_from_an_empty_site_of_O_to_its_neighbours_Å": [2.479, 2.499, 2.52]}, "charge_0": {"change_in_formation_energy_meV": [49, 0, -54], "mean_distance_from_N_to_its_4_nearest_Y_Å": [2.233, 2.243, 2.253], "mean_distance_from_an_empty_site_of_O_to_its_neighbours_Å": [2.379, 2.398, 2.417]}, "charge_-1": {"change_in_formation_energy_meV": [71, 0, -75], "mean_distance_from_N_to_its_4_nearest_Y_Å": [2.231, 2.24, 2.248], "mean_distance_from_an_empty_site_of_O_to_its_neighbours_Å": [2.309, 2.327, 2.345]}, "(+1/0)_between_different_centres_above_the_valence_band_eV": [3.516, 3.523, 3.533], "(0/-1)_between_different_centres_above_the_valence_band_eV": [4.571, 4.549, 4.528]}, "biaxial_strain_on_(0 0 1)_unless_another_is_named": {"strain_%": [-2.0, -1.0, 0.0, 1.0, 2.0], "stress_GPa": [-4.82, -2.34, 0.0, 2.22, 4.31], "volume_change_per_unit_strain": 1.02, "band_gap_eV": [5.732, 5.714, 5.685, 5.617, 5.537], "rise_of_the_valence_top_beyond_its_mean_slope_meV": [33, 13, 0, 23, 56], "charge_+1": {"plane": ["(0 1 0)", "(0 1 0)", null, "(0 0 1)", "(0 0 1)"], "change_in_formation_energy_meV": [-13, 5, 0, -44, -93], "the_same_at_the_conduction_band_meV": [33, 33, 0, -113, -241], "mean_distance_from_N_to_its_3_nearest_Y_Å": [2.238, 2.237, 2.237, 2.248, 2.258], "mean_distance_from_an_empty_site_of_O_to_its_neighbours_Å": [2.471, 2.485, 2.499, 2.515, 2.53]}, "charge_0": {"plane": ["(1 0 0)", "(1 0 0)", null, "(0 1 0)", "(0 1 0)"], "change_in_formation_energy_meV": [28, 20, 0, -47, -102], "mean_distance_from_N_to_its_4_nearest_Y_Å": [2.23, 2.237, 2.243, 2.249, 2.256], "mean_distance_from_an_empty_site_of_O_to_its_neighbours_Å": [2.367, 2.382, 2.398, 2.412, 2.426]}, "charge_-1": {"plane": ["(1 0 0)", "(1 0 0)", null, "(0 1 0)", "(0 1 0)"], "change_in_formation_energy_meV": [34, 24, 0, -91, -202], "mean_distance_from_N_to_its_4_nearest_Y_Å": [2.227, 2.233, 2.24, 2.244, 2.249], "mean_distance_from_an_empty_site_of_O_to_its_neighbours_Å": [2.31, 2.318, 2.327, 2.341, 2.357]}, "(+1/0)_between_different_centres_above_the_valence_band_eV": [3.565, 3.539, 3.523, 3.521, 3.514], "(0/-1)_between_different_centres_above_the_valence_band_eV": [4.554, 4.552, 4.549, 4.504, 4.449]}, "uniaxial_stress_along_[1 1 0]_unless_another_is_named": {"strain_%": [-1.0, 0.0, 1.0], "stress_GPa": [-1.86, 0.0, 1.8], "volume_change_per_unit_strain": 0.41, "band_gap_eV": [5.696, 5.685, 5.658], "rise_of_the_valence_top_beyond_its_mean_slope_meV": [5, 0, 8], "charge_+1": {"direction": ["[1 0 -1]", null, "[0 1 -1]"], "change_in_formation_energy_meV": [-30, 0, -37], "the_same_at_the_conduction_band_meV": [-19, 0, -65], "mean_distance_from_N_to_its_3_nearest_Y_Å": [2.24, 2.237, 2.245], "mean_distance_from_an_empty_site_of_O_to_its_neighbours_Å": [2.491, 2.499, 2.499]}, "charge_0": {"direction": ["[1 1 0]", null, "[1 -1 0]"], "change_in_formation_energy_meV": [-7, 0, -36], "mean_distance_from_N_to_its_4_nearest_Y_Å": [2.243, 2.243, 2.249], "mean_distance_from_an_empty_site_of_O_to_its_neighbours_Å": [2.393, 2.398, 2.401]}, "charge_-1": {"direction": ["[1 1 0]", null, "[1 0 -1]"], "change_in_formation_energy_meV": [-4, 0, -47], "mean_distance_from_N_to_its_4_nearest_Y_Å": [2.239, 2.24, 2.241], "mean_distance_from_an_empty_site_of_O_to_its_neighbours_Å": [2.325, 2.327, 2.336]}, "(+1/0)_between_different_centres_above_the_valence_band_eV": [3.546, 3.523, 3.524], "(0/-1)_between_different_centres_above_the_valence_band_eV": [4.553, 4.549, 4.538]}}, "run_times": ["HSE06 relaxation and search for lower states of the perfect supercell, in the DFT code (160 atoms): 39 s on one H200.", "HSE06 relaxation and search for lower states, in the DFT code, 3 runs (159 atoms): 44 to 57 s each on one H100.", "HSE06 relaxations and searches for lower states under strain of the perfect supercell, in the DFT code, 5 runs (160 atoms): 63 to 134 s each on one H200.", "HSE06 relaxations and searches for lower states under strain of the perfect supercell, in the DFT code, 3 runs (160 atoms): 72 to 123 s each on one H100.", "HSE06 relaxations and searches for lower states under strain, in the DFT code, 3 runs (159 atoms): 224 to 327 s each on one H100.", "DD-r²SCAN relaxation and search for lower states of the perfect supercell, in the DFT code (160 atoms): 51 s on one H200.", "DD-r²SCAN relaxation and search for lower states, in the DFT code, 3 runs (159 atoms): 59 to 187 s each on one H100.", "r²SCAN relaxation and search for lower states of the perfect supercell, in the DFT code (160 atoms): 117 s on 16 vCPUs (AMD EPYC).", "r²SCAN relaxation and search for lower states, in the DFT code, 3 runs (159 atoms): 328 to 716 s each on 16 vCPUs (AMD EPYC, Intel Xeon)."]}